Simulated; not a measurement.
{"formula": "SrAuGa3", "space_group": "Cmcm", "property": "orbital make-up of the electronic states", "method": {"name": "r²SCAN, with Löwdin's projections of the states", "program": "our DFT code", "known_error": "In our tests on 61 crystals, our DFT code and VASP agreed within 0.05 eV on a centre and 1 point on a share nine times in ten, but another choice of orbitals often changes a share by 10 to 60% of itself, and typically moves a centre by 0.1 eV, or by 0.3 for an early metal's d and 0.7 for a metal's p."}, "notes": ["Our DFT code projects the states on free atoms' orbitals, made orthogonal by Löwdin's method, and our own script averages over energy, so counts and shares are approximate.", "A shell's centre is the mean energy of the middle 80% of its filled states, over all its element's atoms, and its marks are the means around their 10% and 90% points. Its count includes its share of the bonds, so a formally empty shell has one too.", "Energies are from the Fermi level, and states are counted down to −12 eV, or −17 for Ga 4s and Ga 4p. A shell may have gaps between its marks, so its centre is a mean and needn't be a level. Weight in a distant band can pull a mark far out, and the centre too.", "Densities of states are of both spins, and are converged to about 5%, except beside narrow peaks and in dips. Those at the Fermi level are averaged over about 0.1 eV, so beside a steep edge they take in its tail.", "The rest of the states lies in shells that aren't named, such as most elements' outer s, or in no orbital, as between the atoms. Most metals' empty p shells aren't projected on, so their neighbours' counts and shares take in part of that weight.", "The empty d shell of Sr is projected on for the shares, and not for the counts.", "The d shell of Sr is wide enough to take in part of the neighbours' states, so its weight at the Fermi level can be too high.", "These states are calculated without spin–orbit coupling, which would split Au 5d."], "structure": {"cell": {"a": 6.303, "b": 10.867, "c": 6.143}, "sites": [["Sr", "4c", 0, 0.242, 0.25], ["Au", "4c", 0, 0.8782, 0.25], ["Ga", "4c", 0, 0.6421, 0.25], ["Ga", "8e", 0.2673, 0, 0]], "relaxed_in": "r²SCAN", "starting_structure": "a guess, made by putting other elements into another crystal's structure, and relaxing or resizing it with learned potentials"}, "values": {"filled_shells": {"Au 5d": {"electrons_per_atom": 9.6, "centre_eV": -5.23, "lower_mark_eV": -6.3, "upper_mark_eV": -4.0}, "Ga 4s": {"electrons_per_atom": 1.2, "centre_eV": -6.32, "lower_mark_eV": -9.8, "upper_mark_eV": -1.8}, "Ga 4p": {"electrons_per_atom": 2.3, "centre_eV": -3.28, "lower_mark_eV": -7.9, "upper_mark_eV": -0.6}}, "states_at_the_fermi_level_per_eV_per_atom": 0.32, "mean_states_per_eV_per_atom_in_ranges_from_the_fermi_level": {"−1.5 to 0 eV": 0.39, "−0.3 to 0 eV": 0.31, "0 to 0.3 eV": 0.33, "0 to 1.5 eV": 0.28}, "shares_at_the_fermi_level_percent": {"Ga 4p": 55, "Sr 4d": 20, "Ga 4s": 12, "Au 5d": 6, "the rest": 8}, "states_at_the_fermi_level_per_eV_per_atom_of_its_element": {"Sr 4d": 0.31, "Au 5d": 0.09, "Ga 4s": 0.064, "Ga 4p": 0.3}}, "ground_state": {"method": "r²SCAN", "program": "our DFT code", "energy_above_hull_meV_per_atom": 0, "magnetic_order": "none"}, "notes_on_the_results": {"notes": ["Within 1.5 eV of the Fermi level the density of states, per eV and atom and averaged over about 0.1 eV, is highest (0.48) at −1.00 eV. Within 1.5 eV of the Fermi level it is lowest (0.19) at +1.40 eV."]}, "run_times": {"this_property": ["Our DFT code, r²SCAN single point with density of states, 2 runs (10 atoms, 294 k-points, 1,584-point k-mesh for the density of states): 24 to 27 s each on 16 vCPUs (AMD EPYC).", "Of these, the runs added for the analysis of the shells (methods run: r²SCAN) used 7.2 vCPU-minutes.", "Of these, the runs added for the analysis of the Fermi level (methods run: r²SCAN) used 6.4 vCPU-minutes.", "A calculation may also rest on runs that weren't added for it."]}}